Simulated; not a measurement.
{"material": "I4₁/a BaMoO₄(001) on Pnma Sb₂Se₃(100)", "family": "junctions of semiconductors and insulators", "design": {"substrate": "Sb2Se3", "film": "BaMoO4", "fit": 1}, "method": "One abrupt interface between two stoichiometric slabs in vacuum, at 0 K, with the film strained to the substrate. Indices are on the axes of each space group's standard setting. Each crystal was relaxed beforehand in r²SCAN+rVV10 in VASP. The learned potential PET-MAD ranked its faces and endings, and with D3 chose the arrangement, and but for magnetic metals and some other magnets set the film's thinning and inner displacements and each slab's far face, which DFT holds as they are. r²SCAN+rVV10 in our DFT code (PAW, 480 eV, dipole correction) relaxed up to 6 Å on each side of the interface, and the same atoms of each slab alone, for up to three pairs of endings. The values are those of the pair with the highest work of separation less the cost of its two cuts, which is the potential's less what the bare slabs gain in DFT. Band edges are those of the unstrained bulk crystals in HSE06, plus any spin–orbit shift from r²SCAN in VASP, lined up by the atoms' potentials in each slab's middle, and followed to the interface along any field there.", "check_against_measurements": {"summary": "The valence offsets were compared with published measurements on 103 pairs, whatever face was measured, and the conduction offsets on 40, many of them derived from measured gaps. They were 0.91 and 0.93 eV off (root mean square). Half of the valence offsets were within 0.38 eV, but 19 missed by over 1 eV, and the worst by 3.9 eV. Sorted afterwards, those with a face that is said to be made neutral by a partly filled plane, or with a warning of a field, did no better than predicting no change, and those with a gap of over 6 eV were about 1.2 eV off. The work and the dipole are unchecked. About a fifth of the library was added after this comparison: most of its magnets, ordered alloys and semimetals, every crystal of over 24 atoms, and those with Pr, Nd or a noble gas.", "properties": {"valence offset": {"bar": "missed, with a mean error in a change of 0.92 eV, against a bar of 0.35 and 1.76 for predicting no change", "least_change_taken_as_resolved": "0.95 eV"}, "conduction offset": {"bar": "missed, with a mean error in a change of 0.70 eV, against a bar of 0.35 and 1.42 for predicting no change", "least_change_taken_as_resolved": "0.95 eV"}}}, "known_limit": "Our DFT code often warns that a k-mesh, which is shifted off Γ, lacks the crystal's symmetry. For 107 bulk crystals with that warning, the HSE06 gaps were within 0.1 eV of VASP's. Its effect on the slabs is untested.", "warnings": ["Nothing tests how far the two crystals would react in time, or whether this interface could be grown. Other faces, endings or oxygen contents can give very different values."], "substrate": {"formula": "Sb2Se3", "space_group": "Pnma", "lattice_lengths_A": [11.993, 3.991, 11.636], "face": "(100)", "cells_in_the_ending": 1, "outer_planes_before_relaxing": "Se, SbSe at 0.9 Å, SbSe at 2.0 Å, SbSe at 3.0 Å", "on_the_relaxed_bare_face": "each element's outermost atom lies at a depth of 0.0 Å for Se and 0.9 Å for Sb", "hse06_gap_eV": 1.34, "r2scan_rvv10_gap_without_spin_orbit_coupling_eV": 1.12, "spin_orbit_coupling_included": true, "bare_ionisation_energy_eV": 5.47, "bare_electron_affinity_eV": 4.13}, "film": {"formula": "BaMoO4", "space_group": "I4_1/a", "lattice_lengths_A": [5.588, 5.588, 12.626], "face": "(001)", "cells_in_the_ending": 1, "outer_planes_before_relaxing": "O₂, BaMo at 1.0 Å, O₂ at 2.0 Å", "on_the_relaxed_bare_face": "each element's outermost atom lies at a depth of 0.0 Å for O, 0.9 Å for Ba and 1.0 Å for Mo", "note": "The lattice lengths are the unstrained crystal's, and the bare levels the strained film's.", "hse06_gap_eV": 5.52, "r2scan_rvv10_gap_without_spin_orbit_coupling_eV": 4.45, "spin_orbit_coupling_included": true, "bare_ionisation_energy_eV": 7.91, "bare_electron_affinity_eV": 2.39}, "fit": "3 cells of BaMoO₄(001) on 2 of Sb₂Se₃(100), with [110] along [010], in 92.9 Å² and 188 atoms; the film is strained by +1.0% and −1.8% in the plane and +0.5% along its normal", "values": {"valence_offset_eV": -2.42, "conduction_offset_eV": 1.76, "work_of_separation_J_per_m2": 0.27, "shortest_distance_across_A": 2.88, "interface_dipole_eV": 0.01, "alignment": "straddling (type I), with the lower conduction edge in Sb₂Se₃ and the higher valence edge in Sb₂Se₃"}, "standard_errors": {}, "definitions": {"valence_offset_eV": "The film's valence edge less the substrate's.", "conduction_offset_eV": "The film's conduction edge less the substrate's.", "work_of_separation_J_per_m2": "The energy to part the interface into two relaxed slabs, with the film still strained.", "shortest_distance_across_A": "The shortest distance between an atom of the substrate and one of the film.", "interface_dipole_eV": "How far joining raises the film's levels against the substrate's, from where a common vacuum level puts them."}, "search": ["the learned potential PET-MAD, with D3's dispersion, relaxed 32 placings, and has a work of separation of 0.26 J/m² for this one", "Sb₂Se₃ ends, before relaxing and in one cell of its face, in Se, SbSe at 0.9 Å, SbSe at 2.0 Å, SbSe at 3.0 Å", "BaMoO₄ ends, before relaxing and in one cell of its face, in O₂, BaMo at 1.0 Å, O₂ at 2.0 Å"], "other_endings": [], "bonding": "shortest distance across 2.88 Å (O–Sb, the film's atom first); contacts within 1.17 times their covalent radii and 0.7 Å of both atoms' shortest: Ba–Se 2.2 per nm² at 3.51–3.57 Å", "structure": {"cell_A": [[-7.983, 0.0, 0.0], [-3.991, -11.636, 0.0], [0.0, 0.0, 56.0]], "symbols": "Se Sb Se Se Sb Sb Se Se Sb Se Se Sb Se Se Sb Sb Se Se Sb Se Se Sb Se Se Sb Sb Se Se Sb Se Se Sb Se Se Sb Sb Se Se Sb Se Se Sb Se Se Sb Sb Se Se Sb Se Se Sb Se Se Sb Sb Se Se Sb Se Se Sb Se Se Sb Sb Se Se Sb Se Se Sb Se Se Sb Sb Se Se Sb Se O O Ba Mo O O O O Ba Mo O O O O Ba Mo O O O O Ba Mo O O O O Ba Mo O O O O Ba Mo O O O O Ba Mo O O O O Ba Mo O O O O Ba Mo O O O O Ba Mo O O O O Ba Mo O O O O Ba Mo O O O O Ba Mo O O O O Ba Mo O O O O Ba Mo O O O O Ba Mo O O O O Ba Mo O O O O Ba Mo O O", "substrate_atoms": 80, "positions_from_the_learned_potential_A": [[-6.99, -9.42, 6.58], [-5.0, -11.11, 7.45], [-5.0, -6.36, 7.4], [-6.99, -1.55, 8.58], [-6.99, -7.59, 8.64], [-4.99, -3.76, 9.56], [-4.99, -10.14, 9.83], [-6.99, -5.22, 10.66], [-6.99, -0.42, 10.91], [-4.99, -2.25, 11.73], [-6.99, -8.07, 12.69], [-4.99, -6.26, 13.46], [-4.99, -11.0, 13.68], [-6.99, -4.33, 14.57], [-6.99, -9.64, 14.85], [-4.99, -2.0, 15.57], [-4.99, -7.3, 15.85], [-6.99, -0.63, 16.74], [-6.99, -5.38, 16.95], [-4.99, -3.57, 17.73], [-6.99, -9.39, 18.68], [-4.99, -11.2, 19.46], [-4.99, -6.45, 19.67], [-6.99, -1.49, 20.56], [-6.99, -7.81, 20.84], [-4.99, -3.82, 21.56], [-4.99, -10.15, 21.84], [-6.99, -5.18, 22.73], [-6.99, -0.44, 22.94], [-4.99, -2.25, 23.72], [-7.01, -8.09, 24.64], [-5.0, -6.2, 25.48], [-4.99, -11.0, 25.71], [-6.98, -4.34, 26.52], [-6.98, -9.5, 26.85], [-4.98, -1.65, 27.66], [-5.01, -7.39, 27.8], [-7.01, -0.53, 28.94], [-7.04, -5.31, 28.91], [-5.01, -3.71, 29.79], [-10.98, -9.42, 6.58], [-8.99, -11.11, 7.45], [-8.99, -6.36, 7.4], [-2.99, -1.55, 8.58], [-3.0, -7.59, 8.64], [-8.99, -3.76, 9.56], [-8.98, -10.14, 9.83], [-3.0, -5.22, 10.66], [-3.0, -0.42, 10.91], [-1.0, -2.25, 11.73], [-2.99, -8.07, 12.69], [-8.98, -6.26, 13.46], [-8.98, -11.0, 13.68], [-2.99, -4.33, 14.57], [-10.98, -9.64, 14.85], [-1.0, -2.0, 15.57], [-8.98, -7.3, 15.85], [-2.99, -0.63, 16.74], [-2.99, -5.38, 16.95], [-8.98, -3.57, 17.73], [-10.98, -9.39, 18.68], [-8.98, -11.2, 19.46], [-8.98, -6.45, 19.67], [-2.99, -1.49, 20.56], [-2.99, -7.81, 20.84], [-8.98, -3.82, 21.56], [-8.98, -10.15, 21.84], [-2.99, -5.18, 22.73], [-2.99, -0.44, 22.94], [-1.0, -2.25, 23.72], [-2.99, -8.09, 24.65], [-9.0, -6.24, 25.45], [-8.98, -11.08, 25.78], [-3.02, -4.35, 26.5], [-10.99, -9.54, 26.85], [-1.0, -1.71, 27.57], [-8.99, -7.41, 27.78], [-2.93, -0.54, 28.96], [-3.02, -5.34, 28.9], [-9.03, -3.58, 29.63], [-9.0, -4.13, 49.42], [-10.18, -7.34, 49.42], [-7.6, -7.67, 48.52], [-7.59, -3.8, 48.42], [-3.98, -6.2, 47.48], [-7.22, -5.26, 47.47], [-9.17, -7.14, 46.36], [-2.04, -4.32, 46.36], [-5.59, -5.73, 45.33], [-9.59, -5.73, 45.37], [-8.19, -5.3, 44.37], [-2.99, -6.15, 44.36], [-8.97, -8.09, 43.16], [-2.21, -3.36, 43.16], [-7.59, -3.79, 42.19], [-7.59, -7.67, 42.15], [-8.03, -6.27, 41.15], [-3.16, -5.19, 41.15], [-1.17, -3.25, 40.02], [-10.03, -8.2, 40.02], [-9.58, -5.73, 38.99], [-5.59, -5.73, 39.02], [-4.2, -5.3, 38.02], [-6.98, -6.15, 38.01], [-8.97, -4.21, 36.82], [-10.19, -7.24, 36.81], [-7.57, -7.67, 35.85], [-7.59, -3.79, 35.8], [-3.99, -6.24, 34.82], [-7.15, -5.19, 34.79], [-9.23, -7.25, 33.72], [-1.9, -4.31, 33.61], [-5.46, -5.72, 32.68], [-9.47, -5.8, 32.72], [-8.0, -5.61, 31.77], [-2.85, -6.12, 31.64], [-5.01, -8.01, 49.42], [-6.19, -11.22, 49.42], [-11.59, -11.55, 48.52], [-3.6, -7.67, 48.42], [-7.98, -10.08, 47.48], [-3.23, -9.14, 47.47], [-5.18, -11.02, 46.36], [-6.03, -8.2, 46.36], [-9.58, -9.61, 45.33], [-5.59, -9.61, 45.37], [-4.2, -9.18, 44.37], [-6.98, -10.03, 44.36], [-0.99, -0.33, 43.16], [-6.2, -7.24, 43.16], [-3.6, -7.67, 42.19], [-11.58, -11.55, 42.15], [-4.04, -10.15, 41.15], [-7.16, -9.07, 41.15], [-5.16, -7.13, 40.02], [-2.04, -0.45, 40.02], [-5.59, -9.61, 38.99], [-9.59, -9.61, 39.02], [-8.19, -9.18, 38.02], [-10.97, -10.03, 38.01], [-4.98, -8.09, 36.82], [-6.2, -11.12, 36.81], [-11.64, -11.54, 35.87], [-3.59, -7.67, 35.8], [-8.0, -10.12, 34.81], [-3.17, -9.08, 34.81], [-5.18, -11.06, 33.62], [-5.94, -8.13, 33.71], [-9.57, -9.7, 32.64], [-5.56, -9.56, 32.71], [-4.16, -9.18, 31.72], [-6.98, -9.86, 31.72], [-5.01, -0.25, 49.42], [-6.19, -3.47, 49.42], [-3.6, -3.79, 48.52], [-7.59, -11.55, 48.42], [-7.98, -2.32, 47.48], [-3.23, -1.38, 47.47], [-5.18, -3.26, 46.36], [-6.03, -0.44, 46.36], [-1.6, -1.85, 45.33], [-5.59, -1.85, 45.37], [-4.2, -1.42, 44.37], [-6.98, -2.27, 44.36], [-4.98, -4.21, 43.16], [-10.19, -11.12, 43.16], [-7.59, -11.55, 42.19], [-3.6, -3.79, 42.15], [-4.04, -2.39, 41.15], [-7.16, -1.31, 41.15], [-9.15, -11.01, 40.02], [-6.04, -4.33, 40.02], [-5.59, -1.85, 38.99], [-1.6, -1.85, 39.02], [-8.19, -1.42, 38.02], [-2.99, -2.27, 38.01], [-4.98, -0.33, 36.82], [-6.2, -3.36, 36.81], [-3.56, -3.79, 35.84], [-7.6, -11.54, 35.81], [-8.03, -2.39, 34.81], [-3.17, -1.31, 34.82], [-5.11, -3.27, 33.65], [-6.0, -0.38, 33.89], [-1.74, -1.8, 32.58], [-5.66, -1.78, 32.84], [-4.37, -1.19, 31.8], [-7.11, -2.1, 31.91]], "relaxed_positions_A": [[-6.99, -9.42, 6.58], [-5.0, -11.11, 7.45], [-5.0, -6.36, 7.4], [-6.99, -1.55, 8.58], [-6.99, -7.59, 8.64], [-4.99, -3.76, 9.56], [-4.99, -10.14, 9.83], [-6.99, -5.22, 10.66], [-6.99, -0.42, 10.91], [-4.99, -2.25, 11.73], [-6.99, -8.07, 12.69], [-4.99, -6.26, 13.46], [-4.99, -11.0, 13.68], [-6.99, -4.33, 14.57], [-6.99, -9.64, 14.85], [-4.99, -2.0, 15.57], [-4.99, -7.3, 15.85], [-6.99, -0.63, 16.74], [-6.99, -5.38, 16.95], [-4.99, -3.57, 17.73], [-6.99, -9.39, 18.68], [-4.99, -11.2, 19.46], [-4.99, -6.45, 19.67], [-6.99, -1.49, 20.56], [-6.99, -7.81, 20.84], [-4.99, -3.82, 21.56], [-4.99, -10.15, 21.84], [-6.99, -5.18, 22.73], [-6.99, -0.44, 22.94], [-4.99, -2.25, 23.72], [-7.02, -8.11, 24.62], [-4.99, -6.21, 25.46], [-4.99, -11.0, 25.7], [-6.98, -4.36, 26.52], [-6.98, -9.51, 26.83], [-4.97, -1.67, 27.66], [-5.01, -7.38, 27.78], [-7.0, -0.53, 28.93], [-7.04, -5.31, 28.92], [-5.0, -3.68, 29.78], [-10.98, -9.42, 6.58], [-8.99, -11.11, 7.45], [-8.99, -6.36, 7.4], [-2.99, -1.55, 8.58], [-3.0, -7.59, 8.64], [-8.99, -3.76, 9.56], [-8.98, -10.14, 9.83], [-3.0, -5.22, 10.66], [-3.0, -0.42, 10.91], [-1.0, -2.25, 11.73], [-2.99, -8.07, 12.69], [-8.98, -6.26, 13.46], [-8.98, -11.0, 13.68], [-2.99, -4.33, 14.57], [-10.98, -9.64, 14.85], [-1.0, -2.0, 15.57], [-8.98, -7.3, 15.85], [-2.99, -0.63, 16.74], [-2.99, -5.38, 16.95], [-8.98, -3.57, 17.73], [-10.98, -9.39, 18.68], [-8.98, -11.2, 19.46], [-8.98, -6.45, 19.67], [-2.99, -1.49, 20.56], [-2.99, -7.81, 20.84], [-8.98, -3.82, 21.56], [-8.98, -10.15, 21.84], [-2.99, -5.18, 22.73], [-2.99, -0.44, 22.94], [-1.0, -2.25, 23.72], [-2.99, -8.11, 24.63], [-9.0, -6.27, 25.42], [-8.98, -11.08, 25.77], [-3.03, -4.36, 26.48], [-10.99, -9.55, 26.83], [-0.99, -1.71, 27.57], [-8.98, -7.4, 27.77], [-2.94, -0.54, 28.96], [-3.02, -5.32, 28.89], [-9.03, -3.56, 29.62], [-9.0, -4.13, 49.41], [-10.18, -7.34, 49.41], [-7.6, -7.67, 48.51], [-7.6, -3.79, 48.41], [-3.99, -6.2, 47.47], [-7.22, -5.26, 47.46], [-9.17, -7.14, 46.35], [-2.04, -4.31, 46.35], [-5.6, -5.73, 45.32], [-9.59, -5.72, 45.36], [-8.2, -5.3, 44.36], [-2.99, -6.15, 44.35], [-8.98, -8.08, 43.15], [-2.21, -3.36, 43.15], [-7.59, -3.79, 42.18], [-7.59, -7.66, 42.14], [-8.03, -6.26, 41.14], [-3.17, -5.19, 41.14], [-1.17, -3.25, 40.01], [-10.03, -8.2, 40.01], [-9.59, -5.72, 38.98], [-5.6, -5.72, 39.01], [-4.21, -5.3, 38.01], [-6.98, -6.15, 38.0], [-8.98, -4.21, 36.81], [-10.19, -7.24, 36.8], [-7.57, -7.66, 35.84], [-7.59, -3.79, 35.79], [-3.99, -6.24, 34.81], [-7.16, -5.19, 34.79], [-9.24, -7.24, 33.74], [-1.89, -4.3, 33.63], [-5.45, -5.71, 32.67], [-9.47, -5.79, 32.74], [-7.99, -5.61, 31.79], [-2.84, -6.11, 31.66], [-5.01, -8.0, 49.41], [-6.19, -11.22, 49.41], [-11.59, -11.54, 48.51], [-3.61, -7.67, 48.41], [-7.98, -10.08, 47.47], [-3.23, -9.14, 47.46], [-5.18, -11.01, 46.35], [-6.03, -8.19, 46.35], [-9.59, -9.6, 45.32], [-5.6, -9.6, 45.36], [-4.21, -9.18, 44.36], [-6.98, -10.03, 44.35], [-0.99, -0.33, 43.15], [-6.2, -7.24, 43.15], [-3.6, -7.67, 42.18], [-11.58, -11.54, 42.14], [-4.04, -10.14, 41.14], [-7.16, -9.07, 41.14], [-5.16, -7.13, 40.01], [-2.05, -0.44, 40.01], [-5.6, -9.6, 38.98], [-9.59, -9.6, 39.01], [-8.2, -9.18, 38.01], [-10.98, -10.03, 38.0], [-4.99, -8.08, 36.81], [-6.2, -11.12, 36.8], [-11.64, -11.53, 35.86], [-3.59, -7.67, 35.79], [-7.99, -10.12, 34.79], [-3.18, -9.08, 34.8], [-5.19, -11.05, 33.63], [-5.92, -8.12, 33.73], [-9.56, -9.69, 32.63], [-5.56, -9.55, 32.72], [-4.16, -9.18, 31.73], [-6.97, -9.83, 31.71], [-5.01, -0.25, 49.41], [-6.19, -3.46, 49.41], [-3.61, -3.79, 48.51], [-7.6, -11.55, 48.41], [-7.98, -2.32, 47.47], [-3.23, -1.38, 47.46], [-5.18, -3.26, 46.35], [-6.03, -0.43, 46.35], [-1.6, -1.85, 45.32], [-5.6, -1.85, 45.36], [-4.21, -1.42, 44.36], [-6.98, -2.27, 44.35], [-4.99, -4.21, 43.15], [-10.19, -11.12, 43.15], [-7.59, -11.55, 42.18], [-3.6, -3.79, 42.14], [-4.04, -2.38, 41.14], [-7.16, -1.31, 41.14], [-9.16, -11.0, 40.01], [-6.04, -4.32, 40.01], [-5.6, -1.85, 38.98], [-1.61, -1.85, 39.01], [-8.2, -1.42, 38.01], [-2.99, -2.27, 38.0], [-4.99, -0.33, 36.81], [-6.2, -3.36, 36.8], [-3.57, -3.78, 35.83], [-7.6, -11.53, 35.79], [-8.02, -2.38, 34.8], [-3.16, -1.31, 34.81], [-5.11, -3.27, 33.66], [-6.0, -0.37, 33.9], [-1.73, -1.81, 32.59], [-5.67, -1.77, 32.85], [-4.38, -1.18, 31.81], [-7.11, -2.08, 31.92]], "largest_force_eV_per_A": 0.056}, "run_times": ["structure search with the learned potential PET-MAD and D3 (188 atoms): 590 s on 16 vCPUs (AMD EPYC).", "r²SCAN+rVV10 potentials and edges of a bulk crystal in our DFT code, 2 runs (12 to 20 atoms): 6 to 27 s each on 16 vCPUs (AMD EPYC).", "HSE06 band edges of a bulk crystal in our DFT code, 2 runs (12 to 20 atoms): 9 to 43 s each on 16 vCPUs (AMD EPYC).", "r²SCAN+rVV10 relaxation of a slab in our DFT code, 3 runs (80 to 188 atoms): 62 to 503 s each on 16 vCPUs (Intel Xeon).", "r²SCAN+rVV10 single point of a slab in our DFT code, 3 runs (80 to 188 atoms): 82 to 483 s each on 16 vCPUs (Intel Xeon)."]}